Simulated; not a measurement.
{"property": "binding of a point defect to a dislocation", "host": "Ta", "host_structure": "bcc", "dislocation": "1/2⟨111⟩ 71° mixed dislocation", "burgers_vector": "1/2⟨111⟩, 2.84 Å long", "line": "⟨111⟩", "glide_plane": "{110}", "defect": "interstitial O", "series": ["Interstitials at the 1/2⟨111⟩ 71° mixed dislocation in Ta, by defect", "Interstitial O at the dislocations of Ta, by dislocation", "Interstitial O at the 1/2⟨111⟩ 71° mixed dislocation in bcc elements, by host"], "definition": "The defect's energy in the perfect crystal less that at its best place found at the core, each over the same cell without it, so that a positive value means attraction. The defect is defined by the atoms added and removed, and may take any shape.", "cell": "A periodic cell of 414 atoms, 8.5 Å long along the line, has two straight dislocations of opposite sign. Each lies 19 Å from the nearest other, and the cell was strained to cancel its mean normal stresses across the line, which leaves shear stresses of up to 0.2 GPa. One dislocation takes the defect.", "method": "Plane-wave PAW DFT in our DFT code, at 0 K, with no vibrations or spin–orbit coupling. Every run has a cutoff of 330 eV (the middle of its fade, and below the program's default for many elements), with our DFT code's larger frozen core for Ta, and Gaussian smearing of 0.25 eV. PBEsol relaxed the structures, at its own lattice. The values in r²SCAN and RPBE are single points on those, scaled to each one's own volume. Each supercell's energy follows our DFT code's search for lower electronic states, magnetic ones included. The reference is a perfect supercell of 216 atoms with the same length along the line. Forces are under 0.02 eV/Å, with the atoms over 11 Å across the line from the defect held, on a 1×1×2 k-mesh that is shifted by a quarter step. Half-shifted meshes of 2×2×7 and 3×3×7 in the two cells, run from the same moments with no new search, change PBEsol's binding by +0.01 eV, which is added to each method's value. They also decide between places within 0.08 eV.", "search": "At the core the learned potential PET-MAD made 88 relaxations, from unlike hollows and other places and from random leaps. DFT relaxed 4 structures: the lowest of those. The perfect crystal was searched likewise, with 1 in DFT.", "known_errors": "This kind of calculation narrowly missed its check against measurements. r²SCAN gave 9 of 13 bindings within a factor of 1.5 (median error 18%), while H in Al, N in Fe, O in Ta and Ag in Al were 36 to 70% too weak. Differences between like cases had 13 of 16 signs right, but a median error of 53%, where 50% was allowed. That covers only the hosts Al, Fe, Ni, Cu, Ag, Ta and W. In a test with embedded-atom potentials, this cell bound a vacancy 14% more strongly in W and 15% more strongly in Fe than a cell over twice as wide. In 5 DFT repeats, a line at least half as long again changed the binding by 0.015 eV (3%) on average. In 11 random cases, a search twice as wide and from another seed changed none by over 0.03 eV (3%). On nine bindings in Al, Cu, Mo and W, eight of them in smaller cells, r²SCAN in VASP differed by 0.012 eV (2%) on average, and by at most 0.035 eV (9%). On 27 in Al, Nb and Ta it differed by 0.029 eV (4%) on average, and most for Fe, whose moments differed too: by 0.12 eV (14%) in Ta, and by 0.23 eV in Nb, where our DFT code found no binding. In 58 tests of r²SCAN, PBEsol and RPBE on small cells, these settings gave forces within 0.5% of those at 600 eV with the default cores.", "binding_energy_eV": {"PBEsol": 0.27, "r²SCAN": 0.21, "RPBE": 0.24}, "agreement": "All find attraction. They span 0.06 eV, or 25% of their mean size.", "by_place": {"about": "PBEsol's binding at each unlike place that it relaxed, on the relaxations' mesh, plus the finer meshes' change of the best place's binding. So the other rows can be 0.1 eV off.", "columns": ["x from the core's middle (Å)", "y", "the clean site's volume (% over the crystal's)", "nearest atoms", "binding (eV)"], "rows": [[-2.7, 0.8, 2.8, "6 Ta at 2.12–2.30 Å", 0.27], [3.1, 1.9, 4.9, "6 Ta at 2.06–2.54 Å", 0.18], [0.5, 2.8, 6.9, "5 Ta at 2.05–2.23 Å", 0.14]]}, "structures_in_PBEsol": {"about": "Of the main states. Atoms are given in Å from the guest, with z along the line, and at the core y normal to {110}. The crystal's nearest neighbours are 2.84 Å apart. An interstitial's clean site is the six nearest atoms of the clean cell. A Löwdin charge depends on its basis, and suits only a comparison of the two places.", "clean_core": {"atoms_unlike_the_crystal's_by_common_neighbour_analysis_in_2.84_ang_of_line": {"other": 4}}, "at_the_core": {"ang_from_the_core's_middle": 2.8, "side": "on the glide plane", "clean_site's_Voronoi_volume_percent_over_the_crystal's": 2.8, "nearest_atoms": "6 Ta at 2.12–2.30 Å", "host_atoms_that_moved_over_0.3_bonds": 0, "Lowdin_charge_e": -0.5, "moment_added_to_the_cell_muB": 0.0, "atoms": ["O 0.00 0.00 0.00", "Ta 1.33 1.11 1.22", "Ta -1.05 -1.37 -1.24", "Ta 1.49 -1.51 -0.24", "Ta -1.77 1.20 0.03", "Ta -0.91 -1.21 1.70", "Ta 1.06 1.06 -1.74", "Ta 1.53 -1.45 2.64", "Ta -0.18 3.40 -0.76", "Ta -1.82 1.20 -2.81", "Ta -1.78 1.22 2.90", "Ta 1.50 -1.44 -3.07", "Ta -3.48 -1.06 0.84", "Ta 0.12 -3.76 0.78", "Ta -0.16 3.38 2.09", "Ta 3.86 -1.42 0.83", "Ta -3.54 -1.07 -2.01"]}, "in_the_perfect_crystal": {"nearest_atoms": "6 Ta at 2.02–2.27 Å", "host_atoms_that_moved_over_0.3_bonds": 0, "Lowdin_charge_e": -0.49, "moment_added_to_the_cell_muB": 0.0, "atoms": ["O 0.00 0.00 0.00", "Ta -1.64 0.00 1.18", "Ta 1.64 0.01 -1.18", "Ta 1.32 0.00 1.83", "Ta -1.32 0.00 -1.83", "Ta 0.00 -2.27 0.00", "Ta 0.00 2.27 0.00", "Ta 0.02 -2.32 -2.85", "Ta -0.02 -2.32 2.85", "Ta -0.02 2.32 2.85", "Ta 0.02 2.32 -2.85", "Ta -2.70 -2.32 -0.91", "Ta 2.70 -2.32 0.92", "Ta 2.70 2.33 0.91", "Ta -2.70 2.33 -0.92", "Ta 4.10 0.00 -0.02", "Ta -4.10 0.00 0.02", "Ta 2.73 -2.37 -1.95", "Ta -2.73 2.37 1.95", "Ta -2.74 -2.37 1.95", "Ta -1.37 0.00 3.88", "Ta 1.37 0.00 -3.88", "Ta 2.74 2.37 -1.95"]}}, "run_times": ["PBEsol relaxation of the host alone in the dipole's cell, with a search for lower electronic states, in our DFT code (414 atoms): 94 s on one H200.", "a search of a defect's sites and shapes, with the learned potential PET-MAD, 2 runs (216 to 414 atoms): 173 to 369 s each on 16 vCPUs (AMD EPYC, Intel Xeon).", "PBEsol relaxation of the defect in the dipole's cell, with a search for lower electronic states, in our DFT code, 4 runs (415 atoms): 81 to 86 s each on one H100.", "PBEsol single point of the host alone in the dipole's cell, on a finer mesh, in our DFT code (414 atoms): 33 s on one H200.", "PBEsol single point of the defect in the dipole's cell, on a finer mesh, in our DFT code (415 atoms): 29 s on one H100.", "r²SCAN single point of the defect in the dipole's cell, with a search for lower electronic states, in our DFT code (415 atoms): 125 s on one H100.", "r²SCAN single point of the host alone in the dipole's cell, with a search for lower electronic states, in our DFT code (414 atoms): 128 s on one H100.", "RPBE single point of the defect in the dipole's cell, with a search for lower electronic states, in our DFT code (415 atoms): 66 s on one H100.", "RPBE single point of the host alone in the dipole's cell, with a search for lower electronic states, in our DFT code (414 atoms): 69 s on one H200.", "PBEsol relaxation of the host alone in the perfect supercell, with a search for lower electronic states, in our DFT code (216 atoms): 680 s on 16 vCPUs (AMD EPYC).", "PBEsol relaxation of the defect in the perfect supercell, with a search for lower electronic states, in our DFT code (217 atoms): 951 s on 16 vCPUs (AMD EPYC).", "PBEsol single point of the host alone in the perfect supercell, on a finer mesh, in our DFT code (216 atoms): 20 s on one H200.", "PBEsol single point of the defect in the perfect supercell, on a finer mesh, in our DFT code (217 atoms): 22 s on one H200.", "r²SCAN single point of the defect in the perfect supercell, with a search for lower electronic states, in our DFT code (217 atoms): 1,393 s on 16 vCPUs (AMD EPYC).", "r²SCAN single point of the host alone in the perfect supercell, with a search for lower electronic states, in our DFT code (216 atoms): 1,587 s on 16 vCPUs (AMD EPYC).", "RPBE single point of the defect in the perfect supercell, with a search for lower electronic states, in our DFT code (217 atoms): 700 s on 16 vCPUs (AMD EPYC).", "RPBE single point of the host alone in the perfect supercell, with a search for lower electronic states, in our DFT code (216 atoms): 688 s on 16 vCPUs (AMD EPYC)."]}